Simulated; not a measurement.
{"property": "cleavage with guests", "host": "Si", "host_structure": "diamond-cubic", "plane": "(1 1 1)", "guest": "Zn on Si sites", "coverage": "1.95 per nm², which is 1 in 4 of the plane's own cells", "series": ["The cleavage of diamond-cubic Si on (1 1 1), with guests on Si sites, 1 in 4 cells", "The cleavage of diamond-cubic Si on (1 1 1), with Zn on Si sites"], "definition": "The guests lie in an ordered sheet at the cut. The work of separation is the energy to part the crystal at a cut, per unit area, and so is the sum of the two new faces' energies. The rigid one moves the two sides apart with no atom relaxed, and the traction is its slope with the opening. The relaxed work's change for each guest is the guest's energy on the new face less that in the crystal, which is the segregation energy in Rice and Wang's theory of embrittlement. A negative one weakens the crystal. The number of guests is fixed, as in a fast fracture, and every cell is neutral. The relaxed work takes them from their lowest form in the crystal to their lowest on a face, and the rigid one parts the crystal as it has relaxed around them. The rigid values are those of one cut. The cut one layer further along, or one that leaves the guests on the other half, can be weaker. Other defects of the same atoms in the crystal, such as an interstitial guest beside a vacancy, weren't searched, and may be lower. The z axis is the plane's normal, so a slab's upper face is (1 1 1).", "method": "r²SCAN in VASP 6.6.1 (a patched build), on 48 sites that are 18.8 Å thick, in a cell of 7.69 × 7.69 Å at 60°, with about 12.5 Å of vacuum once they're apart. The learned potential PET-MAD ranked the plane's cuts, of which r²SCAN's lowest was taken, and searched the clean faces for a reconstruction in this cell. It then relaxed the guest from the faces' outermost Si sites, and from each sort of Si site in the crystal, in 101 relaxations. r²SCAN relaxed the lowest forms, and every value and structure here is DFT's. In the crystal the plane's lattice and the cell's lean were held, and its height relaxed on the coarser mesh, so the traction at no opening isn't quite zero. Moments were tried with the guest in the crystal and on a face. Proposed forms in which a layer peels off, or a whole dense plane of a clean face slides onto other sites, were left out, since in a metastable crystal they begin another phase. The slab's middle, with 16 of its atoms, was held as in the crystal. The rest was relaxed on 9 k-points, and the energy is on 25 k-points, with Gaussian smearing of 0.1 eV and, where its faces differ, a dipole correction. A relaxation had that only if the slab has a gap and its two vacuum levels differ by over 1 eV. The closed cell has the same points in the plane, and its cut was opened by lengthening its third vector, with fewer points along that as it opens. All values are from plane waves to 600 eV and the PAW datasets Si and Zn_GW. Stresses were corrected for the basis's Pulay stress. Moments, parallel on each face, were tried on the atoms that lose bonds, in the rigid cut and in any low slab with a gap under 0.6 eV. A magnetic state is given if it's over 4 meV lower, so where moments are just setting in, a traction can be too high by a few per cent of the peak. PBEsol and r²SCAN+rVV10 repeated the key energies, and the traction at r²SCAN's peak, as single points on its structures, strained to their own lattices, but for r²SCAN+rVV10, which is on r²SCAN's. HSE06 repeated the relaxed work on the unstrained structures and 4 k-points, with r²SCAN's change to the finer mesh added. The other functionals had the starting moments of r²SCAN's magnetic states, and tried no others. Bader's charges are from critic2. Its grid moves them by up to 0.07 e among the perfect crystal's like atoms, whose mean is given. In Si's buckled faces they make the raised atoms positive, though those are usually held to take the electrons, so they aren't a measure of how the dangling bonds are filled. Neighbours are listed out to 2.87 Å, or to 1.22 times the nearest one's distance if that is more, and gaps are those on the k-mesh. There is no spin–orbit coupling, zero-point motion or temperature.", "known_errors": "Values of this sort haven't been checked against measurements. In a few tests, a finer k-mesh, a thicker slab or single points in a second code, our DFT code, moved a guest's change in the relaxed work by about 0.01 eV, or under 1% of its cell's work. A harder search of 9 random cases moved none by over 0.01 eV. Those forms are included, but a face, or a guest on a site, may have a lower one too. The changes in the rigid work and the traction depend far more on the guest's form, and on how it lies to the cut: with N in AlN, two equally low forms give the first as 0.0 and −1.0 eV. ", "doubts": ["Some of these results are doubtful; see the notes after them."], "change_in_the_relaxed_work_eV_per_guest": {"r2SCAN": -1.67, "PBEsol": -1.54, "r2SCAN+rVV10": -1.68, "HSE06": -2.08}, "agreement_on_that_change": "The methods agree on the sign. They span 0.54 eV, or 31% of their mean size.", "change_in_the_relaxed_work_percent": {"r2SCAN": -17.2, "PBEsol": -17.0, "r2SCAN+rVV10": -15.9, "HSE06": -21.3}, "change_in_the_rigid_work_eV_per_guest": {"r2SCAN": -1.09, "PBEsol": -1.08, "r2SCAN+rVV10": -1.08}, "change_in_the_peak_traction_percent": {"r2SCAN": -8.2, "PBEsol": -7.8, "r2SCAN+rVV10": -7.8}, "agreement_on_the_traction's_change": "The methods agree on the sign. They span 0.4 percentage points, or 5% of their mean size.", "relaxed_work_of_separation_J_per_m2": {"with_guests": {"r2SCAN": 2.51, "PBEsol": 2.35, "r2SCAN+rVV10": 2.78, "HSE06": 2.41}, "clean": {"r2SCAN": 3.03, "PBEsol": 2.84, "r2SCAN+rVV10": 3.3, "HSE06": 3.06}}, "peak_traction_GPa": {"with_guests": {"r2SCAN": 20.4, "PBEsol": 19.7, "r2SCAN+rVV10": 21.0}, "clean": {"r2SCAN": 22.2, "PBEsol": 21.4, "r2SCAN+rVV10": 22.7}}, "cut": {"bonds_broken_in_the_cell": "4 Si–Si of 2.36 Å", "outermost_atoms": "4 Si on both faces", "gap_between_its_atomic_planes_ang": 2.36}, "perfect_crystal_r2SCAN": {"space_group": "Fd-3m (227)", "conventional_cell_to_which_the_indices_refer": {"a_ang": 5.44}, "gap_eV": 0.8, "atoms": [{"element": "Si", "neighbours_ang": "4 Si at 2.356", "bader_charge_e": 0.0}]}, "guest_in_the_crystal_r2SCAN": {"distance_from_the_cut's_middle_ang": 1.12, "neighbours_ang": "1 Si at 2.336, 3 Si at 2.428", "bader_charge_e": 0.06, "expansion_along_the_normal_ang": 0.08, "gap_eV": 0.0, "starts_on_the_coarser_mesh": [{"start": "one of the search's", "ended": "as the one given"}, {"start": "a shake of the best", "energy_eV": 0.0}], "structure": {"cell_ang": [[7.693, 0.0, 0.0], [3.847, 6.663, 0.0], [0.0, 0.0, 18.927]], "atoms_ang": ["Si 1.923 1.110 1.232", "Si 3.841 2.218 2.005", "Si 3.859 2.228 4.360", "Si 5.770 3.331 5.163", "Si 5.770 3.331 7.508", "Si 7.693 4.442 8.278", "Si 7.690 4.440 10.633", "Si 9.617 5.552 11.394", "Si 9.617 5.552 13.735", "Si 11.525 6.654 14.567", "Si 11.517 6.649 16.905", "Si 3.851 4.439 1.198", "Si 5.770 5.558 2.005", "Si 5.770 5.538 4.360", "Si 7.693 6.663 5.130", "Si 7.694 6.662 7.491", "Si 9.617 7.773 8.278", "Si 9.617 7.777 10.633", "Si 11.539 8.884 11.429", "Si 11.538 8.885 13.790", "Si 13.463 10.011 14.567", "Si 13.463 10.021 16.905", "Si 15.390 11.102 17.758", "Si 5.770 1.116 1.198", "Si 7.699 2.218 2.005", "Si 7.681 2.228 4.360", "Si 9.617 3.331 5.130", "Si 9.617 3.332 7.491", "Si 11.540 4.442 8.278", "Si 11.543 4.440 10.633", "Si 13.463 5.551 11.429", "Si 13.463 5.550 13.790", "Si 15.402 6.654 14.567", "Si 15.410 6.649 16.905", "Si 17.310 7.777 17.758", "Si 7.689 4.439 1.198", "Si 9.617 5.552 1.974", "Si 9.617 5.552 4.340", "Si 11.540 6.663 5.130", "Si 11.539 6.662 7.491", "Si 13.463 7.773 8.278", "Si 13.463 7.773 10.640", "Si 15.388 8.884 11.429", "Si 15.389 8.885 13.790", "Si 17.310 9.994 14.590", "Si 17.310 9.994 16.951", "Si 19.230 11.102 17.758", "Zn 13.463 7.773 17.823"]}}, "guest_on_a_face_r2SCAN": {"face": "upper", "height_over_the_host's_outermost_atom_ang": -0.71, "neighbours_ang": "1 Si at 2.332, 1 Si at 2.356, 1 Si at 2.398", "bader_charge_e": 0.21, "slab_gap_eV": 0.34, "ionisation_energy_of_the_highest_filled_level_which_may_be_a_surface_state_eV": {"upper_face": 4.88, "lower_face": 4.98}, "starts_on_the_coarser_mesh": [{"start": "one of the search's", "ended": "as the one given"}, {"start": "one of the search's", "energy_eV": 0.22, "face": "upper", "height_over_the_host's_outermost_atom_ang": 0.11, "neighbours_ang": "3 Si at 2.383"}, {"start": "one of the search's", "energy_eV": 0.12, "face": "upper", "height_over_the_host's_outermost_atom_ang": -0.9, "neighbours_ang": "3 Si at 2.281"}, {"start": "one of the search's", "energy_eV": 0.12, "face": "upper", "height_over_the_host's_outermost_atom_ang": -0.89, "neighbours_ang": "2 Si at 2.278, 1 Si at 2.288"}, {"start": "a trial of moments on the proposal", "energy_eV": 0.24, "face": "upper", "height_over_the_host's_outermost_atom_ang": 0.09, "neighbours_ang": "3 Si at 2.374"}, {"start": "a trial of moments on the proposal", "energy_eV": 0.12, "face": "upper", "height_over_the_host's_outermost_atom_ang": -0.9, "neighbours_ang": "2 Si at 2.278, 1 Si at 2.288"}, {"start": "a trial of moments on the proposal", "energy_eV": 0.35, "face": "upper", "height_over_the_host's_outermost_atom_ang": -0.31, "neighbours_ang": "3 Si at 2.325", "moment_muB": 0.08}, {"start": "a shake of the best", "energy_eV": 0.0}], "structure": {"cell_ang": [[7.693, 0.0, 0.0], [3.847, 6.663, 0.0], [0.0, 0.0, 29.0]], "atoms_ang": ["Si 1.922 0.016 6.336", "Si 3.845 1.142 5.849", "Si 3.845 2.282 9.401", "Si 5.769 3.314 10.249", "Si 5.770 3.331 12.532", "Si 7.693 4.442 13.317", "Si 7.693 4.442 15.672", "Si 9.617 5.552 16.458", "Si 9.601 5.548 18.767", "Si 11.415 6.728 19.645", "Si 12.226 6.425 23.423", "Si 14.013 7.368 22.456", "Si 3.845 3.113 7.167", "Si 5.769 4.502 7.119", "Si 5.770 5.480 9.338", "Si 7.693 6.652 10.077", "Si 7.693 6.663 12.532", "Si 9.617 7.773 13.317", "Si 9.617 7.773 15.672", "Si 11.540 8.883 16.458", "Si 11.545 8.901 18.774", "Si 13.460 10.008 19.649", "Si 14.138 9.672 22.023", "Si 5.769 0.016 6.335", "Si 7.692 1.143 5.849", "Si 7.692 2.282 9.401", "Si 9.615 3.317 10.249", "Si 9.617 3.331 12.532", "Si 11.540 4.442 13.317", "Si 11.540 4.442 15.672", "Si 13.463 5.552 16.458", "Si 13.401 5.596 18.898", "Si 15.398 6.659 19.595", "Si 16.071 6.384 21.879", "Si 18.338 7.248 21.863", "Si 7.692 3.113 7.167", "Si 9.616 4.502 7.117", "Si 9.616 5.481 9.335", "Si 11.539 6.652 10.077", "Si 11.540 6.663 12.532", "Si 13.463 7.773 13.317", "Si 13.463 7.773 15.672", "Si 15.387 8.883 16.458", "Si 15.412 8.895 18.837", "Si 17.347 10.010 19.595", "Si 17.862 9.556 21.857", "Si 19.828 10.710 21.996", "Zn 16.100 10.867 22.711"]}}, "clean_slab_r2SCAN": {"ionisation_energy_of_the_highest_filled_level_which_may_be_a_surface_state_eV": 4.97, "largest_move_from_the_crystal's_sites_ang": 1.62, "gain_over_the_plane's_own_cell_by_reconstructing_J_per_m2": 0.12}, "rigid_opening_with_guests_r2SCAN": {"columns": ["opening_ang", "energy_J_per_m2", "traction_GPa", "gap_eV", "largest_moment_muB"], "rows": ["0 | 0.0 | 0.05 | 0.0 | –", "0.25 | 0.235 | 15.9 | 0.0 | –", "0.45 | 0.601 | 19.9 | 0.0 | –", "0.59 | 0.885 | 20.4 | 0.0 | –", "0.65 | 1.008 | 20.3 | 0.0 | –", "0.9 | 1.498 | 18.5 | 0.0 | –", "1.4 | 2.273 | 11.9 | 0.0 | 0.16", "2.2 | 2.727 | 2.26 | 0.0 | 0.24", "apart | 2.852 | – | 0.0 | 0.26"]}, "rigid_opening_clean_r2SCAN": {"columns": ["opening_ang", "energy_J_per_m2", "traction_GPa", "gap_eV", "largest_moment_muB"], "rows": ["0 | 0.0 | 0.01 | 0.81 | –", "0.25 | 0.252 | 17.1 | 0.78 | –", "0.45 | 0.648 | 21.6 | 0.74 | –", "0.6 | 0.979 | 22.2 | 0.7 | –", "0.65 | 1.09 | 22.2 | 0.68 | –", "0.9 | 1.627 | 20.5 | 0.51 | –", "1.4 | 2.517 | 13.9 | 0.2 | 0.09", "2.2 | 3.052 | 2.63 | 0.53 | 0.24", "apart | 3.193 | – | 0.68 | 0.26"]}, "notes_on_the_results": {"doubts": ["The clean slab's relaxation reaches its held middle, whose bonds changed by up to 4.2% and whose forces reach 0.6 eV/Å. So a thicker slab may give a lower work."]}, "run_times": ["r²SCAN relaxation of the crystal, in VASP (2 atoms): 70 s on 16 vCPUs (AMD EPYC).", "a search of cuts and their faces on the learned potential PET-MAD (12 atoms): 92 s on 16 vCPUs (AMD EPYC).", "r²SCAN relaxation of a slab, in VASP, 2 runs (12 atoms): 86 to 318 s each on 16 vCPUs (AMD EPYC).", "r²SCAN relaxation of a slab, from a shake, in VASP (12 atoms): 446 s on 16 vCPUs (AMD EPYC).", "a search of faces in a wider cell on the learned potential PET-MAD (48 atoms): 636 s on 16 vCPUs (AMD EPYC).", "r²SCAN relaxation of a slab, in VASP, 9 runs (48 atoms): 457 to 30,093 s each on 32 vCPUs (AMD EPYC, Intel Xeon).", "r²SCAN trial of moments, in VASP, 7 runs (48 atoms): 301 to 1,734 s each on 32 vCPUs (AMD EPYC).", "r²SCAN relaxation of a slab, from a shake, in VASP, 2 runs (48 atoms): 755 to 823 s each on 32 vCPUs (AMD EPYC, Intel Xeon).", "a search of a guest's sites on the learned potential PET-MAD (48 atoms): 372 s on 16 vCPUs (AMD EPYC).", "r²SCAN single point of the closed cell, in VASP, 5 runs (48 atoms): 81 to 325 s each on 32 vCPUs (AMD EPYC).", "r²SCAN single point of a slab, in VASP, 6 runs (48 atoms): 183 to 1,501 s each on 32 vCPUs (AMD EPYC, Intel Xeon).", "r²SCAN single point of a partly opened cut, in VASP, 14 runs (48 atoms): 276 to 1,379 s each on 32 vCPUs (AMD EPYC, Intel Xeon).", "PBEsol relaxation of the crystal, in VASP (2 atoms): 32 s on 16 vCPUs (AMD EPYC).", "PBEsol single point of the closed cell, in VASP, 2 runs (48 atoms): 146 to 170 s each on 32 vCPUs (AMD EPYC).", "PBEsol single point of a slab, in VASP, 4 runs (48 atoms): 252 to 581 s each on 32 vCPUs (AMD EPYC, Intel Xeon).", "PBEsol single point of a partly opened cut, in VASP, 2 runs (48 atoms): 192 to 255 s each on 32 vCPUs (AMD EPYC).", "r²SCAN+rVV10 single point of the closed cell, in VASP, 2 runs (48 atoms): 170 to 222 s each on 32 vCPUs (AMD EPYC).", "r²SCAN+rVV10 single point of a slab, in VASP, 4 runs (48 atoms): 531 to 1,044 s each on 32 vCPUs (AMD EPYC).", "r²SCAN+rVV10 single point of a partly opened cut, in VASP, 2 runs (48 atoms): 356 to 390 s each on 32 vCPUs (AMD EPYC).", "HSE06 single point of the closed cell, in VASP, 2 runs (48 atoms): 252 to 725 s each on 32 vCPUs (AMD EPYC).", "HSE06 single point of a slab, in VASP, 2 runs (48 atoms): 743 to 2,265 s each on 32 vCPUs (AMD EPYC).", "r²SCAN relaxation of the crystal with its guest, in VASP (48 atoms): 343 s on 32 vCPUs (AMD EPYC).", "r²SCAN relaxation of the crystal with its guest, from a shake, in VASP (48 atoms): 451 s on 32 vCPUs (AMD EPYC)."]}